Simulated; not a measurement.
{"formula": "La2ScRhO6", "space_group": "P2_1/c", "property": "Bader charges", "method": {"name": "r²SCAN, with Bader's analysis of the density", "program": "our DFT code", "known_error": "In our tests on over 100 crystals, our DFT code's and VASP's mean charges of an element differed by 0.01 e in the median, and by about 0.3 e at most, in perchlorates, where our DFT code's match a calculation with all the electrons."}, "notes": ["A Bader charge is not an oxidation state: in a salt it's usually smaller, and in an alloy it also counts how the atoms share the space.", "Our own script averages the atoms' charges, and gives any maximum of the density on a bond between two like atoms of a non-metal or metalloid to those atoms.", "The remaining notes are on the crystal's structure and ground state.", "In our tests on compounds of Rh, Ir, Pd, Pt or Au with oxygen or a halogen, the gap in r²SCAN was typically 30 to 50% narrower than HSE06's, which may itself be too wide."], "values": {"mean_charges_e": {"La": 2.14, "Sc": 2.04, "Rh": 1.35, "O": -1.28}, "mean_basin_volumes_Å3": {"La": 17.8, "Sc": 8.0, "Rh": 11.5, "O": 12.2}}, "structure": {"cell": {"a": 5.618, "b": 5.716, "c": 9.741, "beta": 124.95}, "sites": [["La", "4e", 0.2611, 0.0455, 0.7507], ["Sc", "2a", 0, 0, 0], ["Rh", "2d", 0.5, 0, 0.5], ["O", "4e", 0.1636, 0.0239, 0.2518], ["O", "4e", 0.255, 0.7062, 0.0472], ["O", "4e", 0.3422, 0.2083, 0.0461]], "relaxed_in": "r²SCAN", "starting_structure": "a guess, made by putting other elements into another crystal's structure, and relaxing or resizing it with learned potentials"}, "ground_state": {"method": "r²SCAN", "program": "our DFT code", "energy_above_hull_meV_per_atom": 0, "magnetic_order": "none"}, "run_times": {"this_property": ["Our DFT code, r²SCAN single point with Bader charges (20 atoms, 150 k-points): 10 s on 16 vCPUs (AMD EPYC)."]}}